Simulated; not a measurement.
{"formula": "Fr2OsO2F4", "space_group": "C2/m", "property": "Bader charges", "method": {"name": "r²SCAN, with Bader's analysis of the density", "program": "our DFT code", "known_error": "In our tests on over 100 crystals, our DFT code's and VASP's mean charges of an element differed by 0.01 e in the median, and by about 0.3 e at most, in perchlorates, where our DFT code's match a calculation with all the electrons."}, "notes": ["A Bader charge is not an oxidation state: in a salt it's usually smaller, and in an alloy it also counts how the atoms share the space.", "Our own script averages the atoms' charges, and gives any maximum of the density on a bond between two like atoms of a non-metal or metalloid to those atoms.", "The values leave out spin–orbit coupling.", "The remaining notes are on the crystal's structure and ground state.", "Nearly all the compounds of Fr from which the hull is built are copies of like elements' compounds, so a missing competing phase is likelier than usual.", "The gap in r²SCAN is typically 20 to 30% too narrow, by our tests."], "values": {"mean_charges_e": {"Fr": 0.95, "Os": 2.68, "O": -0.87, "F": -0.71}, "mean_basin_volumes_Å3": {"Fr": 37.5, "Os": 10.4, "O": 16.6, "F": 15.3}}, "structure": {"cell": {"a": 10.926, "b": 6.477, "c": 5.08, "beta": 90.34}, "sites": [["Fr", "4i", 0.335, 0, 0.7012], ["Os", "2a", 0, 0, 0], ["O", "4i", 0.1263, 0, 0.2095], ["F", "8j", 0.0771, 0.2249, 0.7936]], "relaxed_in": "r²SCAN", "starting_structure": "a guess, made by putting other elements into another crystal's structure, with its cell estimated from like compounds, by learned potentials and a fit to DFT's volumes"}, "ground_state": {"method": "r²SCAN", "program": "our DFT code", "energy_above_hull_meV_per_atom": 0, "magnetic_order": "none"}, "run_times": {"this_property": ["Our DFT code, r²SCAN single point with Bader charges (9 atoms, 216 k-points): 29 s on 4 vCPUs (Intel Xeon)."]}}